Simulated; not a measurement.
{"formula": "Bi2TaO5F", "space_group": "Pca2_1", "property": "orbital make-up of the electronic states", "method": {"name": "r²SCAN, with Löwdin's projections of the states", "program": "our DFT code", "known_error": "In our tests on 61 crystals, our DFT code and VASP agreed within 0.05 eV on a centre and 1 point on a share nine times in ten, but another choice of orbitals often changes a share by 10 to 60% of itself, and typically moves a centre by 0.1 eV, or by 0.3 for an early metal's d and 0.7 for a metal's p."}, "notes": ["Our DFT code projects the states on free atoms' orbitals, made orthogonal by Löwdin's method, and our own script averages over energy, so counts and shares are approximate.", "A shell's centre is the mean energy of the middle 80% of its filled states, over all its element's atoms, and its marks are the means around their 10% and 90% points. Its count includes its share of the bonds, so a formally empty shell has one too.", "What a shell has below the lowest energy that is counted, as in the 2s bands of N, O and F, is left out, so its count can be short.", "Energies are from the valence-band top, and states are counted down to −12 eV, or −17 for Bi 6s. A shell may have gaps between its marks, so its centre is a mean and needn't be a level. Weight in a distant band can pull a mark far out, and the centre too.", "The shares of the highest filled and the lowest empty state are means over any states that are degenerate with them. Those within 0.3 eV can differ, since a flatter band nearby can outweigh that state.", "The rest of the states lies in shells that aren't named, such as most elements' outer s, or in no orbital, as between the atoms. Most metals' empty p shells aren't projected on, so their neighbours' counts and shares take in part of that weight.", "These states are calculated without spin–orbit coupling, which would split Bi 6p and Ta 5d.", "The remaining notes are on the crystal's structure and ground state.", "With spin–orbit coupling a gap in r²SCAN is usually too narrow, so it needn't be nearer the real one than the gap without."], "caution": "The crystal's structure or ground state is in some doubt; see the notes after the results.", "structure": {"cell": {"a": 5.419, "b": 16.656, "c": 5.422}, "sites": [["Bi", "4a", 0.0014, 0.0759, 0], ["Bi", "4a", 0.0253, 0.577, 0.4605], ["Ta", "4a", 0.0077, 0.7506, 0.006], ["O", "4a", 0.0737, 0.6408, 0.0214], ["O", "4a", 0.2186, 0.7833, 0.2896], ["O", "4a", 0.2207, 0.2487, 0.2289], ["O", "4a", 0.2402, 0.5007, 0.7285], ["O", "4a", 0.2487, 0.9964, 0.7543], ["F", "4a", 0.0479, 0.1203, 0.5054]], "relaxed_in": "r²SCAN", "starting_structure": "a guess, made by putting other elements into another crystal's structure, and relaxing or resizing it with learned potentials"}, "values": {"filled_shells": {"Bi 6s": {"electrons_per_atom": 1.8, "centre_eV": -8.45, "lower_mark_eV": -10.3, "upper_mark_eV": -1.4}, "Bi 6p": {"electrons_per_atom": 1.3, "centre_eV": -3.84, "lower_mark_eV": -5.7, "upper_mark_eV": -1.6}, "Ta 5d": {"electrons_per_atom": 2.3, "centre_eV": -3.89, "lower_mark_eV": -5.5, "upper_mark_eV": -2.0}, "O 2p": {"electrons_per_atom": 4.9, "centre_eV": -2.65, "lower_mark_eV": -5.4, "upper_mark_eV": -0.9}, "F 2p": {"electrons_per_atom": 5.6, "centre_eV": -4.32, "lower_mark_eV": -5.7, "upper_mark_eV": -2.3}}, "shares_within_0.3_eV_of_the_valence_band_top_percent": {"O 2p": 97, "Bi 6s": 1, "the rest": 1}, "shares_within_0.3_eV_of_the_conduction_band_bottom_percent": {"Bi 6p": 45, "Ta 5d": 35, "O 2p": 6, "Bi 6s": 3, "the rest": 11}, "shares_of_the_highest_filled_state_percent": {"O 2p": 98, "Bi 6s": 1, "the rest": 1}, "shares_of_the_lowest_empty_state_percent": {"Bi 6p": 45, "Ta 5d": 36, "O 2p": 2, "F 2p": 1, "the rest": 16}}, "ground_state": {"method": "r²SCAN", "program": "our DFT code", "energy_above_hull_meV_per_atom": 0, "magnetic_order": "none"}, "notes_on_the_results": {"notes": ["The remaining notes are on the crystal's structure and ground state.", "The ground state's band edges weren't searched for again with spin–orbit coupling, so its gap with that may be too wide.", "Without spin–orbit coupling, a wide gap in r²SCAN of an oxide of Bi is typically within about 10% of the measured edge of absorption."]}, "run_times": {"this_property": ["Our DFT code, r²SCAN single point with density of states (36 atoms, 75 k-points, 400-point k-mesh for the density of states): 2.7 min on 16 vCPUs (AMD EPYC)."]}}